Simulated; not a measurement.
{"formula": "Fr2NaCmF6", "space_group": "Fm-3m", "property": "effective masses", "method": {"name": "r²SCAN without spin–orbit coupling or phonons, as the bare bands' conductivity masses, averaged over each edge's carriers at 300 K", "program": "The DFT code and BoltzTraP2 26.3.1"}, "notes": ["The distance to the next band is the least at one k-point, among the states within 0.1 eV of the edge.", "A density-of-states mass is that of one band with both spins which would hold as many carriers.", "The moments are held in their order, which a real crystal may have lost at 300 K. Another order, even of nearly the same energy, can halve or double a heavy mass.", "Values are capped at 50 mₑ. A heavier mass is only rough, and the interpolation's noise can make it far too light.", "In reality an actinide's 5f bands are much changed by spin–orbit coupling and by correlation, which are left out, so the figures for any edge that is made of them are only a rough guide.", "The remaining notes are on the crystal's structure and ground state.", "Nearly all the compounds of Cm and Fr from which the hull is built are copies of like elements' compounds, so a missing competing phase is likelier than usual.", "The gap of a halide in r²SCAN is typically 25 to 35% too narrow, by our tests.", "With spin–orbit coupling a gap in r²SCAN is usually too narrow, so it needn't be nearer the real one than the gap without.", "r²SCAN can choose the wrong magnetic order, or give one to a crystal that really has none."], "caution": "Some of these results are doubtful; see the notes after them.", "values": {"electron_mass_mₑ": "over 50", "electron_density_of_states_mass_mₑ": 26, "effective_density_of_conduction_states_at_300_K_per_cm3": 3.3e+21, "conduction_bottom_at": "Γ", "distance_to_the_next_conduction_band_of_its_spin_eV": 0.28, "distance_to_the_conduction_bottom_of_the_other_spin_eV": 0.11, "hole_mass_mₑ": "over 50", "hole_density_of_states_mass_mₑ": 34, "effective_density_of_valence_states_at_300_K_per_cm3": 5.1e+21, "valence_top_at": "Γ", "distance_to_the_next_valence_band_of_its_spin_eV": 0.0, "distance_to_the_valence_top_of_the_other_spin_eV": 2.47}, "structure": {"cell": {"a": 9.262}, "sites": [["Fr", "8c", 0.25, 0.25, 0.25], ["Na", "4a", 0, 0, 0], ["Cm", "4b", 0.5, 0.5, 0.5], ["F", "24e", 0.2539, 0, 0]], "relaxed_in": "r²SCAN", "starting_structure": "a guess, made by putting other elements into another crystal's structure, with its cell estimated from like compounds, by learned potentials and a fit to DFT's volumes"}, "ground_state": {"method": "r²SCAN", "program": "dft", "energy_above_hull_meV_per_atom": 0, "magnetic_order": "ferromagnetic", "kind_of_order_is_decided_in_this_method": false}, "notes_on_the_results": {"notes": ["Electrons, whose edge lies at Γ: 390 mₑ in all directions. Their density-of-states mass, that of one band with both spins which would hold as many carriers as all their valleys do, is 25.7 mₑ. At the edge's own wavevector, the next band of its spin lies 0.28 eV higher. Among the states within 0.1 eV of the edge, that vertical distance is no smaller. The other spin's edge lies about 0.11 eV higher.", "Holes, whose edge lies at Γ: 63 mₑ in all directions. Their density-of-states mass, that of one band with both spins which would hold as many carriers as all their valleys do, is 34.5 mₑ. Three bands of one spin meet at the edge, to within 5 meV. The other spin's edge lies about 2.47 eV lower.", "HSE06 puts a band edge in another valley, so the masses may differ from these.", "HSE06 puts the conduction bottom in the other spin, so the electrons' masses may differ from these.", "The remaining notes are on the crystal's structure and ground state.", "The magnetic order is undecided, since the lowest states are too close to rank with confidence."], "on_the_method": {"known_error": "We have no test on magnets or on bands as narrow as its electrons' and holes', whose masses depend strongly on the functional, and whose real carriers often hop as small polarons."}}, "run_times": {"this_property": ["r²SCAN single point with band energies, 3 runs (10 atoms, 6×6×6 k-mesh, spin-polarised): from 54 s (bands at 14 k-points) to 65 s (bands at 34 k-points) on 4 vCPUs (Intel Xeon), summing to 2.9 min.", "r²SCAN single point with band energies, 2 runs (10 atoms, 6×6×6 k-mesh, bands at 320 k-points, spin-polarised): 29 to 43 s each on 16 vCPUs (Intel Xeon).", "BoltzTraP2, band interpolation and Boltzmann transport (10 atoms, 12 bands, 44 irreducible k-points): 8 s on 4 vCPUs (AMD EPYC).", "Together these used 31 vCPU-minutes."]}}